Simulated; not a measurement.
{"series": "Diffusion of Al in place of Si, with one Si vacancy, along grain boundaries of NiSi (MnP type)", "what_changes": "the boundary", "about": "These values are gathered from the members' own records, and the series may have further members that aren't given here. A pair of members is compared in the methods that have both. The methods disagree on it if two put it in opposite orders, each by more than any stated margin, and it's otherwise too close to tell if one is within that margin. Signs are counted likewise. A percentage is null where the mean size is within the margin. Agreement between methods doesn't show that they're right.", "quantities": [{"quantity": "migration barrier in the easiest direction, in eV", "methods_and_checks": ["r²SCAN forms and saddles in the DFT code, from a learned potential's search, with the other methods as single points on those structures, scaled to their own lattices. They're at 0 K, with one defect in a small periodic cell. Each migration barrier counts from the lowest state in its own cell, so a boundary that binds the mover can have a higher one than the crystal and still carry more. A migration barrier leaves out the cost of forming the defect. Antisites weren't sought beside a guest, while one of the host's own defects stands for any small group that was found with that atom less or more. Too few measurements could be compared to pass or fail our migration barriers in conducting compounds. The mean error of r²SCAN was 1.56 eV for 3 loosely measured activation energies of guests in films of TiN (205% of their size, with all of ours too high). Such measurements disagree widely, and a film may have open gaps between its grains."], "members": [{"member": "(011) twin boundary", "r²SCAN": 1.4, "PBEsol": 1.35, "RPBE": 1.25}, {"member": "(101) twin boundary", "r²SCAN": 1.21, "PBEsol": 1.19, "RPBE": 1.04}, {"member": "(110) twin boundary", "r²SCAN": 1.76, "PBEsol": 1.83, "RPBE": 1.6}, {"member": "(111) twin boundary", "note": "At the boundary a lone Si vacancy's lowest route passes through antisites in r²SCAN. Those weren't sought systematically beside the guest, so the guest's barrier may be too high, and its values don't compare with that vacancy's.", "r²SCAN": 2.33, "PBEsol": 2.46, "RPBE": 2.08}], "agreement": {"margin": 0.05, "all methods": {"on_each_member's_sign": {"agree": 4, "disagree": 0}, "on_each_pair's_order": {"agree": 6, "disagree": 0}}, "PBEsol against r²SCAN": {"on_each_member's_sign": {"agree": 4, "disagree": 0}, "on_each_pair's_order": {"agree": 6, "disagree": 0}, "mean_difference": 0.0325, "mean_absolute_difference_as_percent_of_the_mean_size": 4.0, "mean_absolute_difference_in_changes_between_members_as_percent_of_their_mean_size": 16.9}, "RPBE against r²SCAN": {"on_each_member's_sign": {"agree": 4, "disagree": 0}, "on_each_pair's_order": {"agree": 6, "disagree": 0}, "mean_difference": -0.182, "mean_absolute_difference_as_percent_of_the_mean_size": 10.9, "mean_absolute_difference_in_changes_between_members_as_percent_of_their_mean_size": 8.3}}}, {"quantity": "segregation energy of the lowest state, in eV (negative where it's bound)", "methods_and_checks": ["r²SCAN forms and saddles in the DFT code, from a learned potential's search, with the other methods as single points on those structures, scaled to their own lattices. They're at 0 K, with one defect in a small periodic cell. Each migration barrier counts from the lowest state in its own cell, so a boundary that binds the mover can have a higher one than the crystal and still carry more. A migration barrier leaves out the cost of forming the defect. Antisites weren't sought beside a guest, while one of the host's own defects stands for any small group that was found with that atom less or more. Too few measurements could be compared to pass or fail our migration barriers in conducting compounds. The mean error of r²SCAN was 1.56 eV for 3 loosely measured activation energies of guests in films of TiN (205% of their size, with all of ours too high). Such measurements disagree widely, and a film may have open gaps between its grains. "], "members": [{"member": "(011) twin boundary", "r²SCAN": -0.28, "PBEsol": -0.32, "RPBE": -0.26}, {"member": "(101) twin boundary", "r²SCAN": -0.05, "PBEsol": 0.0, "RPBE": -0.04}, {"member": "(110) twin boundary", "r²SCAN": -0.94, "PBEsol": -1.0, "RPBE": -0.83}, {"member": "(111) twin boundary", "note": "At the boundary a lone Si vacancy's lowest route passes through antisites in r²SCAN. Those weren't sought systematically beside the guest, so the guest's barrier may be too high, and its values don't compare with that vacancy's.", "r²SCAN": -0.73, "PBEsol": -1.07, "RPBE": -0.74}], "agreement": {"margin": 0.05, "all methods": {"on_each_member's_sign": {"agree": 3, "disagree": 0, "too_close_to_tell": 1}, "on_each_pair's_order": {"agree": 5, "disagree": 1}}, "PBEsol against r²SCAN": {"on_each_member's_sign": {"agree": 3, "disagree": 0, "too_close_to_tell": 1}, "on_each_pair's_order": {"agree": 5, "disagree": 1}, "mean_difference": -0.0975, "mean_absolute_difference_as_percent_of_the_mean_size": 24.5, "mean_absolute_difference_in_changes_between_members_as_percent_of_their_mean_size": 38.1}, "RPBE against r²SCAN": {"on_each_member's_sign": {"agree": 3, "disagree": 0, "too_close_to_tell": 1}, "on_each_pair's_order": {"agree": 6, "disagree": 0}, "mean_difference": 0.0325, "mean_absolute_difference_as_percent_of_the_mean_size": 7.5, "mean_absolute_difference_in_changes_between_members_as_percent_of_their_mean_size": 11.9}}}, {"quantity": "migration barrier in the easiest direction less the perfect crystal's, in eV", "methods_and_checks": ["r²SCAN forms and saddles in the DFT code, from a learned potential's search, with the other methods as single points on those structures, scaled to their own lattices. They're at 0 K, with one defect in a small periodic cell. Each migration barrier counts from the lowest state in its own cell, so a boundary that binds the mover can have a higher one than the crystal and still carry more. A migration barrier leaves out the cost of forming the defect. Antisites weren't sought beside a guest, while one of the host's own defects stands for any small group that was found with that atom less or more. Too few measurements could be compared to pass or fail our migration barriers in conducting compounds. The mean error of r²SCAN was 1.56 eV for 3 loosely measured activation energies of guests in films of TiN (205% of their size, with all of ours too high). Such measurements disagree widely, and a film may have open gaps between its grains."], "members": [{"member": "(011) twin boundary", "r²SCAN": -0.04, "PBEsol": -0.18, "RPBE": -0.09}, {"member": "(101) twin boundary", "r²SCAN": -0.23, "PBEsol": -0.34, "RPBE": -0.3}, {"member": "(110) twin boundary", "r²SCAN": 0.31, "PBEsol": 0.3, "RPBE": 0.26}, {"member": "(111) twin boundary", "note": "At the boundary a lone Si vacancy's lowest route passes through antisites in r²SCAN. Those weren't sought systematically beside the guest, so the guest's barrier may be too high, and its values don't compare with that vacancy's.", "r²SCAN": 0.89, "PBEsol": 0.93, "RPBE": 0.74}], "agreement": {"margin": 0.05, "all methods": {"on_each_member's_sign": {"agree": 3, "disagree": 0, "too_close_to_tell": 1}, "on_each_pair's_order": {"agree": 6, "disagree": 0}}, "PBEsol against r²SCAN": {"on_each_member's_sign": {"agree": 3, "disagree": 0, "too_close_to_tell": 1}, "on_each_pair's_order": {"agree": 6, "disagree": 0}, "mean_difference": -0.055, "mean_absolute_difference_as_percent_of_the_mean_size": 20.4, "mean_absolute_difference_in_changes_between_members_as_percent_of_their_mean_size": 17.3}, "RPBE against r²SCAN": {"on_each_member's_sign": {"agree": 3, "disagree": 0, "too_close_to_tell": 1}, "on_each_pair's_order": {"agree": 6, "disagree": 0}, "mean_difference": -0.08, "mean_absolute_difference_as_percent_of_the_mean_size": 21.8, "mean_absolute_difference_in_changes_between_members_as_percent_of_their_mean_size": 8.6}}}, {"quantity": "activation energy of that mover's dilute flux in the easiest direction less the perfect crystal's, in eV (with the segregation energy counted)", "methods_and_checks": ["r²SCAN forms and saddles in the DFT code, from a learned potential's search, with the other methods as single points on those structures, scaled to their own lattices. They're at 0 K, with one defect in a small periodic cell. Each migration barrier counts from the lowest state in its own cell, so a boundary that binds the mover can have a higher one than the crystal and still carry more. A migration barrier leaves out the cost of forming the defect. Antisites weren't sought beside a guest, while one of the host's own defects stands for any small group that was found with that atom less or more. Too few measurements could be compared to pass or fail our migration barriers in conducting compounds. The mean error of r²SCAN was 1.56 eV for 3 loosely measured activation energies of guests in films of TiN (205% of their size, with all of ours too high). Such measurements disagree widely, and a film may have open gaps between its grains. "], "members": [{"member": "(011) twin boundary", "r²SCAN": -0.32, "PBEsol": -0.49, "RPBE": -0.35}, {"member": "(101) twin boundary", "r²SCAN": -0.27, "PBEsol": -0.34, "RPBE": -0.33}, {"member": "(110) twin boundary", "r²SCAN": -0.62, "PBEsol": -0.69, "RPBE": -0.57}, {"member": "(111) twin boundary", "note": "At the boundary a lone Si vacancy's lowest route passes through antisites in r²SCAN. Those weren't sought systematically beside the guest, so the guest's barrier may be too high, and its values don't compare with that vacancy's.", "r²SCAN": 0.15, "PBEsol": -0.14, "RPBE": 0.0}], "agreement": {"margin": 0.05, "all methods": {"on_each_member's_sign": {"agree": 3, "disagree": 1}, "on_each_pair's_order": {"agree": 5, "disagree": 0, "too_close_to_tell": 1}}, "PBEsol against r²SCAN": {"on_each_member's_sign": {"agree": 3, "disagree": 1}, "on_each_pair's_order": {"agree": 5, "disagree": 0, "too_close_to_tell": 1}, "mean_difference": -0.15, "mean_absolute_difference_as_percent_of_the_mean_size": 44.1, "mean_absolute_difference_in_changes_between_members_as_percent_of_their_mean_size": 32.2}, "RPBE against r²SCAN": {"on_each_member's_sign": {"agree": 3, "disagree": 0, "too_close_to_tell": 1}, "on_each_pair's_order": {"agree": 5, "disagree": 0, "too_close_to_tell": 1}, "mean_difference": -0.0475, "mean_absolute_difference_as_percent_of_the_mean_size": 21.3, "mean_absolute_difference_in_changes_between_members_as_percent_of_their_mean_size": 26.7}}}]}